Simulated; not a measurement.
{"material": "P-4m2 CdZnTe₂(100) [zincblende (110)] on Pnma CaSnO₃(100)", "family": "junctions of semiconductors and insulators", "design": {"substrate": "CaSnO3", "film": "CdZnTe2", "fit": 1}, "method": "One abrupt interface between two stoichiometric slabs in vacuum, at 0 K, with the film strained to the substrate. Indices are on the axes of each space group's standard setting. Each crystal was relaxed beforehand in r²SCAN+rVV10 in VASP. The learned potential PET-MAD ranked its faces and endings, and with D3 chose the arrangement, and but for magnetic metals and some other magnets set the film's thinning and inner displacements and each slab's far face, which DFT holds as they are. r²SCAN+rVV10 in our DFT code (PAW, 480 eV, dipole correction) relaxed up to 6 Å on each side of the interface, and the same atoms of each slab alone, for up to three pairs of endings. The values are those of the pair with the highest work of separation less the cost of its two cuts, which is the potential's less what the bare slabs gain in DFT. Band edges are those of the unstrained bulk crystals in HSE06, plus any spin–orbit shift from r²SCAN in VASP, lined up by the atoms' potentials in each slab's middle, and followed to the interface along any field there.", "check_against_measurements": {"summary": "The valence offsets were compared with published measurements on 103 pairs, whatever face was measured, and the conduction offsets on 40, many of them derived from measured gaps. They were 0.91 and 0.93 eV off (root mean square). Half of the valence offsets were within 0.38 eV, but 19 missed by over 1 eV, and the worst by 3.9 eV. Sorted afterwards, those with a face that is said to be made neutral by a partly filled plane, or with a warning of a field, did no better than predicting no change, and those with a gap of over 6 eV were about 1.2 eV off. The work and the dipole are unchecked. About a fifth of the library was added after this comparison: most of its magnets, ordered alloys and semimetals, every crystal of over 24 atoms, and those with Pr, Nd or a noble gas.", "properties": {"valence offset": {"bar": "missed, with a mean error in a change of 0.92 eV, against a bar of 0.35 and 1.76 for predicting no change", "least_change_taken_as_resolved": "0.95 eV"}, "conduction offset": {"bar": "missed, with a mean error in a change of 0.70 eV, against a bar of 0.35 and 1.42 for predicting no change", "least_change_taken_as_resolved": "0.95 eV"}}}, "warnings": ["Under this face, CdZnTe₂'s ordered cell has planes with unlike shares of Cd and Zn, where a random alloy's are alike. So its bare levels and the values belong to this ordering and ending, and needn't be the alloy's.", "CdZnTe₂ is a small ordered cell, which stands for a crystal whose mixed atoms are usually disordered. Its gap and band edges may differ from a random one's by a few tenths of an eV.", "Nothing tests how far the two crystals would react in time, or whether this interface could be grown. Other faces, endings or oxygen contents can give very different values."], "substrate": {"formula": "CaSnO3", "space_group": "Pnma", "lattice_lengths_A": [5.683, 7.885, 5.51], "face": "(100)", "cells_in_the_ending": 1, "outer_planes_before_relaxing": "O₂, CaO at 0.9 Å, Sn₂O at 1.2 Å, Ca at 1.4 Å", "on_the_relaxed_bare_face": "each element's outermost atom lies at a depth of 0.0 Å for O, 0.6 Å for Ca and 1.0 Å for Sn", "hse06_gap_eV": 4.21, "r2scan_rvv10_gap_without_spin_orbit_coupling_eV": 3.25, "spin_orbit_coupling_included": true, "bare_ionisation_energy_eV": 8.12, "bare_electron_affinity_eV": 3.91}, "film": {"formula": "CdZnTe2", "space_group": "P-4m2", "lattice_lengths_A": [4.431, 4.431, 6.381], "face": "(100)", "cells_in_the_ending": 1, "outer_planes_before_relaxing": "ZnTe, CdTe at 2.2 Å", "on_the_relaxed_bare_face": "each element's outermost atom lies at a depth of 0.0 Å for Te, 0.8 Å for Zn and 2.3 Å for Cd", "note": "The lattice lengths are the unstrained crystal's, and the bare levels the strained film's.", "hse06_gap_eV": 1.53, "r2scan_rvv10_gap_without_spin_orbit_coupling_eV": 1.36, "spin_orbit_coupling_included": true, "bare_ionisation_energy_eV": 5.43, "bare_electron_affinity_eV": 3.9}, "fit": "3 cells of CdZnTe₂(100) on 2 of CaSnO₃(100), with [011] along [010], in 86.9 Å² and 200 atoms; the film is strained by +2.1% and +0.3% in the plane and −0.7% along its normal", "values": {"valence_offset_eV": 2.32, "conduction_offset_eV": -0.36, "work_of_separation_J_per_m2": 0.6, "shortest_distance_across_A": 1.87, "interface_dipole_eV": -0.37, "alignment": "straddling (type I), with the lower conduction edge in CdZnTe₂ and the higher valence edge in CdZnTe₂"}, "standard_errors": {}, "definitions": {"valence_offset_eV": "The film's valence edge less the substrate's.", "conduction_offset_eV": "The film's conduction edge less the substrate's.", "work_of_separation_J_per_m2": "The energy to part the interface into two relaxed slabs, with the film still strained.", "shortest_distance_across_A": "The shortest distance between an atom of the substrate and one of the film.", "interface_dipole_eV": "How far joining raises the film's levels against the substrate's, from where a common vacuum level puts them."}, "search": ["the learned potential PET-MAD, with D3's dispersion, relaxed 32 placings of 2 pairs of endings, and has a work of separation of 0.70 J/m² for this one", "CaSnO₃ ends, before relaxing and in one cell of its face, in O₂, CaO at 0.9 Å, Sn₂O at 1.2 Å, Ca at 1.4 Å", "CdZnTe₂ ends, before relaxing and in one cell of its face, in ZnTe, CdTe at 2.2 Å", "CdZnTe₂'s indices are on its ordered cell's axes, and its (100) is the (110) face of its parent zincblende"], "other_endings": ["in the same DFT with CdZnTe₂ ending in CdTe, ZnTe at 2.2 Å, which ranks 0.07 J/m² behind: valence offset +3.07 eV, conduction offset +0.39 eV, dipole +0.27 eV and work of separation 0.53 J/m², with a bare ionisation energy of 5.32 eV for CdZnTe₂ and Cd–O nearest across (its joined cell's furthest atom, of Cd, moved 0.59 Å)"], "bonding": "shortest distance across 1.87 Å (Zn–O, the film's atom first); contacts within 1.17 times their covalent radii and 0.7 Å of both atoms' shortest: Zn–O 3.5 per nm² at 1.87–1.95 Å, Te–O 1.2 per nm² at 2.00 Å, Te–Sn 1.2 per nm² at 2.93 Å, Te–Ca 2.3 per nm² at 3.15–3.55 Å", "structure": {"cell_A": [[0.0, 7.885, 0.0], [-11.02, 0.0, 0.0], [0.0, 0.0, 53.76]], "symbols": "O O Ca O Sn Sn O Ca O O O O Ca O Sn Sn O Ca O O O O Ca O Sn Sn O Ca O O O O Ca O Sn Sn O Ca O O O O Ca O Sn Sn O Ca O O O O Ca O Sn Sn O Ca O O O O Ca O Sn Sn O Ca O O O O Ca O Sn Sn O Ca O O O O Ca O Sn Sn O Ca O O O O Ca O Sn Sn O Ca O O O O Ca O Sn Sn O Ca O O O O Ca O Sn Sn O Ca O O O O Ca O Sn Sn O Ca O O O O Ca O Sn Sn O Ca O O Cd Te Zn Te Cd Te Zn Te Cd Te Zn Te Cd Te Zn Te Cd Te Zn Te Cd Te Zn Te Cd Te Zn Te Cd Te Zn Te Cd Te Zn Te Cd Te Zn Te Cd Te Zn Te Cd Te Zn Te Cd Te Zn Te Cd Te Zn Te Cd Te Zn Te", "substrate_atoms": 140, "positions_from_the_learned_potential_A": [[-1.69, 3.8, 6.64], [-1.69, 0.14, 6.64], [-2.52, 5.92, 7.28], [-4.84, 1.97, 7.3], [-5.55, 0.09, 7.69], [-5.55, 3.85, 7.69], [-0.26, 5.91, 7.73], [-2.64, 1.97, 7.66], [-3.78, 4.33, 8.63], [-3.78, 7.5, 8.63], [-0.98, 3.56, 9.44], [-0.98, 0.38, 9.44], [-5.41, 5.91, 10.13], [-3.31, 1.97, 10.15], [-2.75, 0.02, 10.4], [-2.75, 3.92, 10.4], [-2.2, 5.91, 10.57], [-0.04, 1.97, 10.8], [-4.4, 4.37, 11.57], [-4.39, 7.46, 11.57], [-1.67, 3.52, 12.13], [-1.67, 0.43, 12.13], [-2.83, 5.91, 12.96], [-4.94, 1.97, 13.05], [-5.51, 0.0, 13.27], [-5.51, 3.94, 13.27], [-0.57, 5.91, 13.48], [-2.68, 1.97, 13.57], [-3.84, 4.37, 14.41], [-3.84, 7.46, 14.41], [-1.09, 3.52, 14.97], [-1.09, 0.43, 14.97], [-5.43, 5.91, 15.8], [-3.32, 1.97, 15.89], [-2.76, 0.0, 16.11], [-2.76, 3.94, 16.11], [-2.19, 5.91, 16.33], [-0.08, 1.97, 16.41], [-4.42, 4.37, 17.25], [-4.42, 7.46, 17.25], [-1.67, 3.52, 17.81], [-1.67, 0.43, 17.81], [-2.83, 5.91, 18.64], [-4.94, 1.97, 18.73], [-5.51, 0.0, 18.95], [-5.51, 3.94, 18.95], [-0.57, 5.91, 19.17], [-2.68, 1.97, 19.26], [-3.84, 4.37, 20.09], [-3.84, 7.46, 20.09], [-1.06, 3.55, 20.69], [-1.09, 0.41, 20.67], [-5.47, 5.95, 21.43], [-3.25, 1.99, 21.69], [-2.75, 7.86, 21.79], [-2.74, 3.99, 21.78], [-2.14, 5.93, 22.09], [-0.11, 1.97, 22.06], [-4.42, 4.46, 22.86], [-4.51, 7.54, 22.81], [-1.73, 3.61, 23.61], [-1.6, 0.43, 23.5], [-2.89, 5.89, 24.43], [-5.17, 2.03, 24.31], [-5.44, 7.82, 24.66], [-5.53, 4.03, 24.45], [-0.67, 5.95, 25.3], [-2.94, 1.88, 24.72], [-3.98, 4.15, 25.69], [-3.63, 7.7, 25.46], [-7.2, 3.8, 6.64], [-7.2, 0.14, 6.64], [-8.04, 5.92, 7.28], [-10.35, 1.97, 7.3], [-0.04, 0.09, 7.69], [-0.04, 3.85, 7.69], [-5.77, 5.91, 7.73], [-8.15, 1.97, 7.66], [-9.29, 4.33, 8.63], [-9.29, 7.5, 8.63], [-6.49, 3.56, 9.44], [-6.49, 0.38, 9.44], [-10.92, 5.91, 10.13], [-8.82, 1.97, 10.15], [-8.26, 0.02, 10.4], [-8.26, 3.92, 10.4], [-7.71, 5.91, 10.57], [-5.55, 1.97, 10.8], [-9.91, 4.37, 11.57], [-9.9, 7.46, 11.57], [-7.18, 3.52, 12.13], [-7.18, 0.43, 12.13], [-8.34, 5.91, 12.96], [-10.45, 1.97, 13.05], [0.0, 0.0, 13.27], [0.0, 3.94, 13.27], [-6.08, 5.91, 13.48], [-8.19, 1.97, 13.57], [-9.35, 4.37, 14.41], [-9.35, 7.46, 14.41], [-6.6, 3.52, 14.97], [-6.6, 0.43, 14.97], [-10.94, 5.91, 15.8], [-8.83, 1.97, 15.89], [-8.27, 0.0, 16.11], [-8.27, 3.94, 16.11], [-7.7, 5.91, 16.33], [-5.59, 1.97, 16.41], [-9.93, 4.37, 17.25], [-9.93, 7.46, 17.25], [-7.18, 3.52, 17.81], [-7.18, 0.43, 17.81], [-8.34, 5.91, 18.64], [-10.45, 1.97, 18.73], [0.0, 0.0, 18.95], [0.0, 3.94, 18.95], [-6.08, 5.91, 19.17], [-8.19, 1.97, 19.26], [-9.35, 4.37, 20.09], [-9.35, 7.46, 20.09], [-6.6, 3.51, 20.69], [-6.62, 0.41, 20.65], [-10.93, 5.91, 21.42], [-8.85, 1.97, 21.66], [-8.27, 7.87, 21.79], [-8.28, 3.95, 21.79], [-7.71, 5.9, 22.01], [-5.54, 1.88, 22.01], [-9.98, 4.43, 22.97], [-9.95, 7.39, 22.94], [-7.32, 3.6, 23.61], [-7.22, 0.33, 23.57], [-8.33, 5.98, 24.31], [-10.52, 1.99, 24.4], [-10.99, 7.86, 24.59], [-0.01, 3.96, 24.64], [-6.15, 5.89, 24.85], [-8.28, 1.91, 24.86], [-9.25, 4.27, 25.74], [-9.32, 7.76, 25.69], [-8.08, 3.67, 46.42], [-9.09, 1.2, 47.12], [-8.35, 0.14, 44.84], [-9.34, 5.52, 44.8], [-8.34, 4.04, 42.6], [-9.19, 1.34, 42.6], [-8.34, 0.11, 40.4], [-9.34, 5.5, 40.4], [-8.34, 4.04, 38.2], [-9.19, 1.34, 38.2], [-8.34, 0.11, 36.0], [-9.34, 5.5, 36.0], [-8.34, 4.04, 33.8], [-9.19, 1.34, 33.8], [-8.27, 7.85, 31.76], [-9.33, 5.39, 31.48], [-8.08, 3.5, 29.7], [-9.32, 1.06, 29.61], [-8.61, 7.6, 27.47], [-9.26, 5.04, 27.65], [-4.4, 6.3, 46.42], [-5.41, 3.83, 47.12], [-4.67, 2.77, 44.84], [-5.67, 0.26, 44.8], [-4.67, 6.67, 42.6], [-5.52, 3.97, 42.6], [-4.67, 2.74, 40.4], [-5.67, 0.25, 40.4], [-4.67, 6.67, 38.2], [-5.52, 3.97, 38.2], [-4.67, 2.74, 36.0], [-5.67, 0.25, 36.0], [-4.67, 6.67, 33.8], [-5.52, 3.97, 33.8], [-4.63, 2.77, 31.67], [-5.63, 0.29, 31.59], [-4.88, 7.03, 29.12], [-5.38, 4.2, 29.52], [-3.93, 3.64, 27.5], [-6.26, 0.79, 27.27], [-0.73, 1.04, 46.42], [-1.74, 6.46, 47.12], [-1.0, 5.4, 44.84], [-1.99, 2.89, 44.8], [-1.0, 1.42, 42.6], [-1.85, 6.6, 42.6], [-0.99, 5.37, 40.4], [-1.99, 2.88, 40.4], [-1.0, 1.42, 38.2], [-1.85, 6.6, 38.2], [-0.99, 5.37, 36.0], [-1.99, 2.88, 36.0], [-1.0, 1.42, 33.8], [-1.85, 6.6, 33.8], [-1.02, 5.44, 31.56], [-2.0, 2.96, 31.67], [-1.04, 1.39, 29.64], [-2.02, 6.67, 29.31], [-0.8, 5.57, 27.31], [-1.41, 2.9, 27.28]], "relaxed_positions_A": [[-1.69, 3.8, 6.64], [-1.69, 0.14, 6.64], [-2.52, 5.92, 7.28], [-4.84, 1.97, 7.3], [-5.55, 0.09, 7.69], [-5.55, 3.85, 7.69], [-0.26, 5.91, 7.73], [-2.64, 1.97, 7.66], [-3.78, 4.33, 8.63], [-3.78, 7.5, 8.63], [-0.98, 3.56, 9.44], [-0.98, 0.38, 9.44], [-5.41, 5.91, 10.13], [-3.31, 1.97, 10.15], [-2.75, 0.02, 10.4], [-2.75, 3.92, 10.4], [-2.2, 5.91, 10.57], [-0.04, 1.97, 10.8], [-4.4, 4.37, 11.57], [-4.39, 7.46, 11.57], [-1.67, 3.52, 12.13], [-1.67, 0.43, 12.13], [-2.83, 5.91, 12.96], [-4.94, 1.97, 13.05], [-5.51, 0.0, 13.27], [-5.51, 3.94, 13.27], [-0.57, 5.91, 13.48], [-2.68, 1.97, 13.57], [-3.84, 4.37, 14.41], [-3.84, 7.46, 14.41], [-1.09, 3.52, 14.97], [-1.09, 0.43, 14.97], [-5.43, 5.91, 15.8], [-3.32, 1.97, 15.89], [-2.76, 0.0, 16.11], [-2.76, 3.94, 16.11], [-2.19, 5.91, 16.33], [-0.08, 1.97, 16.41], [-4.42, 4.37, 17.25], [-4.42, 7.46, 17.25], [-1.67, 3.52, 17.81], [-1.67, 0.43, 17.81], [-2.83, 5.91, 18.64], [-4.94, 1.97, 18.73], [-5.51, 0.0, 18.95], [-5.51, 3.94, 18.95], [-0.57, 5.91, 19.17], [-2.68, 1.97, 19.26], [-3.84, 4.37, 20.09], [-3.84, 7.46, 20.09], [-1.06, 3.49, 20.66], [-1.1, 0.39, 20.61], [-5.43, 5.92, 21.43], [-3.33, 2.0, 21.6], [-2.76, 7.87, 21.79], [-2.71, 3.95, 21.78], [-2.14, 5.9, 22.08], [-0.1, 1.84, 22.12], [-4.36, 4.46, 22.9], [-4.55, 7.57, 22.75], [-1.65, 3.52, 23.54], [-1.59, 0.49, 23.33], [-2.76, 5.79, 24.48], [-5.16, 2.01, 24.37], [-5.39, 7.77, 24.62], [-5.49, 4.02, 24.47], [-0.78, 5.39, 25.56], [-2.87, 1.79, 24.68], [-4.01, 4.1, 25.8], [-3.58, 7.62, 25.37], [-7.2, 3.8, 6.64], [-7.2, 0.14, 6.64], [-8.04, 5.92, 7.28], [-10.35, 1.97, 7.3], [-0.04, 0.09, 7.69], [-0.04, 3.85, 7.69], [-5.77, 5.91, 7.73], [-8.15, 1.97, 7.66], [-9.29, 4.33, 8.63], [-9.29, 7.5, 8.63], [-6.49, 3.56, 9.44], [-6.49, 0.38, 9.44], [-10.92, 5.91, 10.13], [-8.82, 1.97, 10.15], [-8.26, 0.02, 10.4], [-8.26, 3.92, 10.4], [-7.71, 5.91, 10.57], [-5.55, 1.97, 10.8], [-9.91, 4.37, 11.57], [-9.9, 7.46, 11.57], [-7.18, 3.52, 12.13], [-7.18, 0.43, 12.13], [-8.34, 5.91, 12.96], [-10.45, 1.97, 13.05], [0.0, 0.0, 13.27], [0.0, 3.94, 13.27], [-6.08, 5.91, 13.48], [-8.19, 1.97, 13.57], [-9.35, 4.37, 14.41], [-9.35, 7.46, 14.41], [-6.6, 3.52, 14.97], [-6.6, 0.43, 14.97], [-10.94, 5.91, 15.8], [-8.83, 1.97, 15.89], [-8.27, 0.0, 16.11], [-8.27, 3.94, 16.11], [-7.7, 5.91, 16.33], [-5.59, 1.97, 16.41], [-9.93, 4.37, 17.25], [-9.93, 7.46, 17.25], [-7.18, 3.52, 17.81], [-7.18, 0.43, 17.81], [-8.34, 5.91, 18.64], [-10.45, 1.97, 18.73], [0.0, 0.0, 18.95], [0.0, 3.94, 18.95], [-6.08, 5.91, 19.17], [-8.19, 1.97, 19.26], [-9.35, 4.37, 20.09], [-9.35, 7.46, 20.09], [-6.59, 3.52, 20.67], [-6.65, 0.44, 20.61], [-10.94, 6.01, 21.48], [-8.83, 2.0, 21.63], [-8.28, 7.89, 21.8], [-8.28, 3.97, 21.79], [-7.68, 5.92, 21.98], [-5.59, 1.87, 22.05], [-9.91, 4.54, 22.98], [-9.92, 7.5, 23.01], [-7.24, 3.57, 23.54], [-7.13, 0.35, 23.5], [-8.33, 6.05, 24.28], [-10.34, 2.06, 24.39], [-10.98, 7.97, 24.93], [0.08, 3.91, 24.59], [-6.15, 5.88, 24.84], [-8.15, 1.88, 24.86], [-9.12, 4.27, 25.76], [-8.95, 7.8, 25.7], [-7.99, 3.46, 46.52], [-9.0, 1.0, 47.22], [-8.26, -0.06, 44.94], [-9.25, 5.32, 44.9], [-8.26, 3.84, 42.7], [-9.11, 1.13, 42.7], [-8.25, -0.09, 40.5], [-9.25, 5.3, 40.5], [-8.26, 3.84, 38.3], [-9.11, 1.13, 38.3], [-8.25, -0.09, 36.1], [-9.25, 5.3, 36.1], [-8.26, 3.84, 33.9], [-9.11, 1.13, 33.9], [-8.19, 7.66, 31.81], [-9.24, 5.18, 31.59], [-8.03, 3.38, 29.65], [-9.21, 0.89, 29.67], [-8.4, 7.57, 27.47], [-9.2, 4.98, 27.63], [-4.31, 6.09, 46.52], [-5.33, 3.63, 47.22], [-4.59, 2.57, 44.94], [-5.58, 0.06, 44.9], [-4.58, 6.47, 42.7], [-5.43, 3.76, 42.7], [-4.58, 2.54, 40.5], [-5.58, 0.04, 40.5], [-4.58, 6.47, 38.3], [-5.43, 3.76, 38.3], [-4.58, 2.54, 36.1], [-5.58, 0.04, 36.1], [-4.58, 6.47, 33.9], [-5.43, 3.76, 33.9], [-4.55, 2.58, 31.72], [-5.54, 0.09, 31.69], [-4.74, 6.84, 29.2], [-5.33, 4.04, 29.63], [-4.1, 3.23, 27.49], [-5.94, 0.72, 27.38], [-0.64, 0.84, 46.52], [-1.65, 6.25, 47.22], [-0.91, 5.19, 44.94], [-1.91, 2.69, 44.9], [-0.91, 1.21, 42.7], [-1.76, 6.39, 42.7], [-0.91, 5.17, 40.5], [-1.91, 2.67, 40.5], [-0.91, 1.21, 38.3], [-1.76, 6.39, 38.3], [-0.91, 5.17, 36.1], [-1.91, 2.67, 36.1], [-0.91, 1.21, 33.9], [-1.76, 6.39, 33.9], [-0.93, 5.19, 31.66], [-1.91, 2.7, 31.77], [-0.97, 1.12, 29.69], [-1.91, 6.4, 29.48], [-0.85, 5.12, 27.48], [-1.57, 2.58, 27.43]], "largest_force_eV_per_A": 0.031}, "run_times": ["structure search with the learned potential PET-MAD and D3 (200 atoms): 329 s on 16 vCPUs (AMD EPYC).", "r²SCAN+rVV10 potentials and edges of a bulk crystal in our DFT code, 2 runs (4 to 20 atoms): 5 to 6 s each on 16 vCPUs (AMD EPYC).", "HSE06 band edges of a bulk crystal in our DFT code (20 atoms): 8 s on 60 vCPUs (AMD EPYC).", "HSE06 band edges of a bulk crystal in our DFT code (4 atoms): 8 s on 16 vCPUs (AMD EPYC).", "r²SCAN+rVV10 relaxation of a slab in our DFT code, 6 runs (60 to 200 atoms): 23 to 1,741 s each on 16 vCPUs (AMD EPYC, Intel Xeon).", "r²SCAN+rVV10 single point of a slab in our DFT code, 5 runs (60 to 200 atoms): 34 to 748 s each on 16 vCPUs (AMD EPYC, Intel Xeon)."]}